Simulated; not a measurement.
{"formula": "Zr2MnIr3", "space_group": "R-3m", "property": "magnetocrystalline anisotropy and orbital moments", "method": {"name": "r²SCAN with spin–orbit coupling, in the projected form, by second variation, summed by tetrahedra", "program": "dft", "known_error": "On 20 ferromagnetic metals in our tests, given their measured structures and orders, it had the measured easy direction for 16 and the anisotropy constant within a factor of two for 10, but another order can reverse its sign. r²SCAN has no unique form for spins that can tilt. On 60 random magnets with small cells, in the DFT code but with smearing, older PAW data and coarser k-meshes, the spin–orbit part in its multicollinear form, which we trust less, differed from the projected form's by a median of 21%, and had the other sign for 6. In the projected form, second variation came within 10% of self-consistent runs for 56 of the 58 of those that had both."}, "notes": ["With so heavy an element, second variation can be a third off a self-consistent result.", "The anisotropy is for 0 K, and includes the dipolar energy. We haven't tested the orbital moments against measurements.", "The remaining notes are on the crystal's structure and ground state.", "r²SCAN can give a metal moments that are too large, or that the real one lacks, and can choose the wrong order."], "values": {"anisotropy_constant_MJ_per_m3": 4.32, "anisotropy_energy_meV_per_magnetic_atom": 2.7, "easy_axis": "[0.50 1 −0.39]", "hard_axis": "[0.50 1 0.38]", "direction_is_clear_of_the_k_point_error": true, "orbital_moments_μB": {"spins along [0.50 1 −0.39]": {"Zr": -0.008, "Mn": 0.052, "Ir": 0.0}, "spins along a": {"Zr": -0.01, "Mn": 0.084, "Ir": 0.01}}}, "structure": {"cell": {"a": 5.335, "c": 12.042}, "sites": [["Zr", "6c", 0, 0, 0.3726], ["Mn", "3a", 0, 0, 0], ["Ir", "9d", 0.5, 0, 0.5]], "relaxed_in": "r²SCAN", "starting_structure": "a guess, made by putting other elements into another crystal's structure, and relaxing or resizing it with learned potentials"}, "ground_state": {"method": "r²SCAN", "program": "dft", "energy_above_hull_meV_per_atom": 46, "magnetic_order": "antiferromagnetic"}, "notes_on_the_results": {"notes": ["In the calculated order, spins are opposed in 1/3 of the Mn–Mn pairs at 5.06 Å and in 2/3 at 5.33 Å. The real crystal's pattern can be another.", "Spin–orbit coupling is added to the collinear state by second variation. In r²SCAN the spin moments within atomic spheres are Zr ±0.06; Mn ±3.21; Ir ±0.09 and 0.00 μB.", "The easiest direction is [0.50 1 −0.39]. Spins along a cost 2.67 meV per magnetic atom more, and along [0.50 1 0.38], the hardest, 2.91. The barrier between the first two is K = 4.32 MJ/m³, to within about 0.20 from the k-points and how they are summed. The order has less symmetry than the crystal, and this is for the domain whose spins are reversed by the shortest step along [1 2 −1] and kept by that along [211].", "In meV per magnetic atom, the energy along a less that along [0.50 1 −0.39] is made of +2.94 from spin–orbit coupling in second variation with smearing, −0.25 from removing the smearing and −0.02 from the dipolar fields between the atoms (without a sample's shape). Half the change in each element's spin–orbit energy is Zr −0.30, Mn −0.24, Ir +2.69. That splits what two elements cause together equally between them, and would add up to the first part if second order were exact.", "Orbital moments are means over a site's atoms, projected on orthogonalised (Löwdin) atomic orbitals, in second variation, and positive where parallel to the atom's spin.", "The dipolar part is summed over the spin density of the run without spin–orbit coupling. It leaves out each atom's field on itself, taking an atom to be all the points that lie nearest to it. With touching spheres as the atoms, it would be −0.03 meV per magnetic atom, in place of −0.02.", "In its projected form, r²SCAN sees the spin density only along the direction that is being tested, so a tilt of the spins away from that direction has no exchange field.", "The finest k-mesh has 5,184 points. The directions' energies are summed on it by tetrahedra, which have no smearing but converge more slowly with the k-mesh. The density, the spin and orbital moments and the elements' shares have a Gaussian smearing of 0.1 eV. The PAW data and the cutoff, of 627 eV, are the defaults of the DFT code."]}, "run_times": {"this_property": ["r²SCAN single point (12 atoms, 192 k-points, spin-polarised): 39 s on 8 vCPUs (Intel Xeon).", "NumPy and SciPy, dipolar sum over the spin density: 7 s on 8 vCPUs (Intel Xeon).", "r²SCAN single point with force-theorem magnetic anisotropy, continued from the converged state, 2 runs (12 atoms, 192 k-points, spin-polarised): 7.3 min (1,536-point k-mesh for the non-self-consistent bands) and 19 min (5,184-point k-mesh for the non-self-consistent bands) on 8 vCPUs (Intel Xeon).", "Together these used 3.6 vCPU-hours."]}}